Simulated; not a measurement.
{"material": "P-4m2 AlInAs₂(100) [zincblende (110)] on P4/nmm LaCuOS(102)", "family": "junctions of semiconductors and insulators", "design": {"substrate": "LaCuOS", "film": "AlInAs2", "fit": 1}, "method": "One abrupt interface between two stoichiometric slabs in vacuum, at 0 K, with the film strained to the substrate. Indices are on the axes of each space group's standard setting. Each crystal was relaxed beforehand in r²SCAN+rVV10 in VASP. The learned potential PET-MAD ranked its faces and endings, and with D3 chose the arrangement, and but for magnetic metals and some other magnets set the film's thinning and inner displacements and each slab's far face, which DFT holds as they are. r²SCAN+rVV10 in our DFT code (PAW, 480 eV, dipole correction) relaxed up to 6 Å on each side of the interface, and the same atoms of each slab alone, for up to three pairs of endings. The values are those of the pair with the highest work of separation less the cost of its two cuts, which is the potential's less what the bare slabs gain in DFT. Band edges are those of the unstrained bulk crystals in HSE06, plus any spin–orbit shift from r²SCAN in VASP, lined up by the atoms' potentials in each slab's middle, and followed to the interface along any field there.", "check_against_measurements": {"summary": "The valence offsets were compared with published measurements on 103 pairs, whatever face was measured, and the conduction offsets on 40, many of them derived from measured gaps. They were 0.91 and 0.93 eV off (root mean square). Half of the valence offsets were within 0.38 eV, but 19 missed by over 1 eV, and the worst by 3.9 eV. Sorted afterwards, those with a face that is said to be made neutral by a partly filled plane, or with a warning of a field, did no better than predicting no change, and those with a gap of over 6 eV were about 1.2 eV off. The work and the dipole are unchecked. About a fifth of the library was added after this comparison: most of its magnets, ordered alloys and semimetals, every crystal of over 24 atoms, and those with Pr, Nd or a noble gas.", "properties": {"valence offset": {"bar": "missed, with a mean error in a change of 0.92 eV, against a bar of 0.35 and 1.76 for predicting no change", "least_change_taken_as_resolved": "0.95 eV"}, "conduction offset": {"bar": "missed, with a mean error in a change of 0.70 eV, against a bar of 0.35 and 1.42 for predicting no change", "least_change_taken_as_resolved": "0.95 eV"}}}, "warnings": ["Under this face, AlInAs₂'s ordered cell has planes with unlike shares of In and Al, where a random alloy's are alike. So its bare levels and the values belong to this ordering and ending, and needn't be the alloy's.", "AlInAs₂ is a small ordered cell, which stands for a crystal whose mixed atoms are usually disordered. Its gap and band edges may differ from a random one's by a few tenths of an eV.", "Nothing tests how far the two crystals would react in time, or whether this interface could be grown. Other faces, endings or oxygen contents can give very different values."], "substrate": {"formula": "LaCuOS", "space_group": "P4/nmm", "lattice_lengths_A": [3.965, 3.965, 8.464], "face": "(102)", "cells_in_the_ending": 1, "outer_planes_before_relaxing": "CuO, LaS at 0.6 Å, LaS at 0.9 Å, CuO at 1.4 Å", "on_the_relaxed_bare_face": "each element's outermost atom lies at a depth of 0.0 Å for O, 0.6 Å for Cu, 0.6 Å for S and 0.7 Å for La", "hse06_gap_eV": 2.86, "r2scan_rvv10_gap_without_spin_orbit_coupling_eV": 1.91, "spin_orbit_coupling_included": true, "bare_ionisation_energy_eV": 4.62, "bare_electron_affinity_eV": 1.76}, "film": {"formula": "AlInAs2", "space_group": "P-4m2", "lattice_lengths_A": [4.14, 4.14, 5.898], "face": "(100)", "cells_in_the_ending": 1, "outer_planes_before_relaxing": "AlAs, InAs at 2.1 Å", "on_the_relaxed_bare_face": "each element's outermost atom lies at a depth of 0.0 Å for As, 0.8 Å for Al and 2.3 Å for In", "note": "The lattice lengths are the unstrained crystal's, and the bare levels the strained film's.", "hse06_gap_eV": 1.4, "r2scan_rvv10_gap_without_spin_orbit_coupling_eV": 1.22, "spin_orbit_coupling_included": true, "bare_ionisation_energy_eV": 5.33, "bare_electron_affinity_eV": 3.94}, "fit": "2 cells of AlInAs₂(100) on 1 of LaCuOS(102), with [010] along [010], in 46.0 Å² and 104 atoms; the film is strained by −1.7% and −4.2% in the plane and +2.0% along its normal", "values": {"valence_offset_eV": 0.54, "conduction_offset_eV": -0.92, "work_of_separation_J_per_m2": 1.1, "shortest_distance_across_A": 1.79, "interface_dipole_eV": 1.25, "alignment": "straddling (type I), with the lower conduction edge in AlInAs₂ and the higher valence edge in AlInAs₂"}, "standard_errors": {}, "definitions": {"valence_offset_eV": "The film's valence edge less the substrate's.", "conduction_offset_eV": "The film's conduction edge less the substrate's.", "work_of_separation_J_per_m2": "The energy to part the interface into two relaxed slabs, with the film still strained.", "shortest_distance_across_A": "The shortest distance between an atom of the substrate and one of the film.", "interface_dipole_eV": "How far joining raises the film's levels against the substrate's, from where a common vacuum level puts them."}, "search": ["the learned potential PET-MAD, with D3's dispersion, relaxed 32 placings of 2 pairs of endings, and has a work of separation of 1.07 J/m² for this one", "LaCuOS ends, before relaxing and in one cell of its face, in CuO, LaS at 0.6 Å, LaS at 0.9 Å, CuO at 1.4 Å", "AlInAs₂ ends, before relaxing and in one cell of its face, in AlAs, InAs at 2.1 Å", "AlInAs₂'s indices are on its ordered cell's axes, and its (100) is the (110) face of its parent zincblende"], "other_endings": ["in the same DFT with AlInAs₂ ending in InAs, AlAs at 2.1 Å, which ranks 0.22 J/m² behind: valence offset +0.37 eV, conduction offset −1.08 eV, dipole +0.97 eV and work of separation 0.88 J/m², with a bare ionisation energy of 5.21 eV for AlInAs₂ and In–O nearest across (its joined cell's furthest atom, of Cu, moved 0.47 Å)"], "bonding": "shortest distance across 1.79 Å (Al–O, the film's atom first); contacts within 1.17 times their covalent radii and 0.7 Å of both atoms' shortest: Al–O 2.2 per nm² at 1.79 Å, As–La 6.5 per nm² at 3.25–3.50 Å", "structure": {"cell_A": [[3.965, 0.0, 0.0], [0.0, 11.598, 0.0], [0.0, 0.0, 57.6]], "symbols": "Cu O S La La S Cu O Cu O S La La S Cu O Cu O S La La S Cu O Cu O S La La S Cu O Cu O S La La S Cu O Cu O S La La S Cu O Cu O S La La S Cu O In As Al As In As Al As In As Al As In As Al As In As Al As In As Al As In As Al As In As Al As In As Al As In As Al As In As Al As In As Al As", "substrate_atoms": 56, "positions_from_the_learned_potential_A": [[0.0, 7.12, 7.18], [3.96, 1.16, 6.6], [0.0, 9.42, 7.2], [3.96, 3.4, 7.28], [1.98, 0.24, 7.38], [1.99, 5.98, 7.46], [1.98, 8.5, 8.18], [1.98, 2.49, 8.06], [0.0, 9.7, 9.54], [3.96, 3.83, 9.53], [0.01, 0.43, 10.04], [3.96, 6.14, 10.12], [1.98, 2.91, 10.42], [1.99, 8.67, 10.52], [1.98, 11.01, 10.95], [1.98, 5.19, 10.97], [0.0, 0.76, 12.41], [0.0, 6.56, 12.41], [0.0, 3.1, 12.94], [0.0, 8.83, 12.99], [1.98, 5.63, 13.28], [1.98, 11.37, 13.34], [1.98, 2.11, 13.86], [1.98, 7.91, 13.86], [0.0, 3.47, 15.31], [0.0, 9.27, 15.31], [0.0, 5.81, 15.83], [0.0, 11.54, 15.89], [1.98, 8.34, 16.17], [1.98, 2.48, 16.23], [1.98, 4.82, 16.75], [1.98, 10.62, 16.75], [0.0, 6.18, 18.2], [0.0, 0.38, 18.2], [0.0, 8.52, 18.73], [0.0, 2.66, 18.78], [1.98, 11.05, 19.07], [1.98, 5.19, 19.12], [1.98, 7.53, 19.65], [1.98, 1.73, 19.65], [3.96, 8.78, 21.1], [0.0, 3.11, 21.11], [0.0, 11.19, 21.44], [3.96, 5.38, 21.74], [1.98, 2.14, 21.93], [1.98, 7.78, 22.06], [1.98, 10.13, 22.3], [1.98, 4.42, 22.63], [3.96, 11.4, 23.76], [0.0, 5.89, 24.15], [3.96, 2.16, 24.57], [3.96, 8.13, 24.88], [1.98, 4.76, 24.9], [1.98, 10.38, 24.61], [1.97, 1.07, 24.96], [1.98, 7.26, 26.0], [0.01, 8.9, 50.32], [1.99, 1.66, 51.0], [2.0, 0.65, 48.76], [0.01, 10.86, 48.67], [0.01, 9.33, 46.55], [1.99, 1.88, 46.6], [1.99, 0.65, 44.47], [0.01, 10.87, 44.47], [0.01, 9.35, 42.36], [1.99, 1.91, 42.36], [1.99, 0.65, 40.25], [0.01, 10.87, 40.25], [0.01, 9.35, 38.14], [1.99, 1.91, 38.14], [1.99, 0.65, 36.03], [0.01, 10.87, 36.03], [0.01, 9.35, 33.92], [1.99, 1.91, 33.92], [1.99, 0.66, 31.83], [0.01, 10.88, 31.82], [0.01, 9.37, 29.71], [1.99, 1.92, 29.71], [1.99, 0.21, 28.01], [0.0, 10.61, 27.39], [0.01, 3.1, 50.32], [1.99, 7.46, 51.0], [2.0, 6.45, 48.76], [0.01, 5.06, 48.67], [0.01, 3.53, 46.55], [1.99, 7.68, 46.6], [1.99, 6.45, 44.47], [0.01, 5.07, 44.47], [0.01, 3.55, 42.36], [1.99, 7.71, 42.36], [1.99, 6.45, 40.25], [0.01, 5.07, 40.25], [0.01, 3.55, 38.14], [1.99, 7.71, 38.14], [1.99, 6.45, 36.03], [0.01, 5.07, 36.03], [0.01, 3.55, 33.92], [1.99, 7.71, 33.92], [1.99, 6.42, 31.82], [0.01, 5.03, 31.77], [0.01, 3.59, 29.58], [1.99, 7.73, 29.76], [1.99, 6.52, 27.63], [0.01, 5.04, 27.44]], "relaxed_positions_A": [[0.0, 7.12, 7.18], [3.96, 1.16, 6.6], [0.0, 9.42, 7.2], [3.96, 3.4, 7.28], [1.98, 0.24, 7.38], [1.99, 5.98, 7.46], [1.98, 8.5, 8.18], [1.98, 2.49, 8.06], [0.0, 9.7, 9.54], [3.96, 3.83, 9.53], [0.01, 0.43, 10.04], [3.96, 6.14, 10.12], [1.98, 2.91, 10.42], [1.99, 8.67, 10.52], [1.98, 11.01, 10.95], [1.98, 5.19, 10.97], [0.0, 0.76, 12.41], [0.0, 6.56, 12.41], [0.0, 3.1, 12.94], [0.0, 8.83, 12.99], [1.98, 5.63, 13.28], [1.98, 11.37, 13.34], [1.98, 2.11, 13.86], [1.98, 7.91, 13.86], [0.0, 3.47, 15.31], [0.0, 9.27, 15.31], [0.0, 5.81, 15.83], [0.0, 11.54, 15.89], [1.98, 8.34, 16.17], [1.98, 2.48, 16.23], [1.98, 4.82, 16.75], [1.98, 10.62, 16.75], [0.0, 6.18, 18.2], [0.0, 0.38, 18.2], [0.0, 8.52, 18.73], [0.0, 2.66, 18.78], [1.98, 11.05, 19.07], [1.98, 5.19, 19.12], [1.98, 7.53, 19.65], [1.98, 1.73, 19.65], [3.96, 8.81, 21.11], [-0.0, 3.12, 21.12], [0.0, 11.2, 21.47], [3.96, 5.39, 21.75], [1.98, 2.14, 21.93], [1.98, 7.8, 22.07], [1.98, 10.13, 22.35], [1.98, 4.43, 22.63], [3.96, 11.41, 23.8], [0.0, 5.89, 24.17], [3.96, 2.18, 24.59], [3.97, 8.13, 24.89], [1.98, 4.74, 24.9], [1.98, 10.42, 24.64], [1.98, 1.1, 24.96], [1.98, 7.27, 26.03], [0.0, 8.9, 50.35], [1.99, 1.66, 51.04], [1.99, 0.65, 48.8], [0.01, 10.86, 48.7], [0.01, 9.33, 46.58], [1.99, 1.88, 46.63], [1.99, 0.65, 44.5], [0.01, 10.87, 44.5], [0.0, 9.35, 42.39], [1.99, 1.91, 42.39], [1.99, 0.65, 40.28], [0.01, 10.87, 40.28], [0.0, 9.35, 38.17], [1.99, 1.91, 38.17], [1.99, 0.65, 36.06], [0.01, 10.87, 36.06], [0.0, 9.35, 33.95], [1.99, 1.91, 33.95], [1.99, 0.66, 31.86], [0.01, 10.87, 31.85], [0.0, 9.37, 29.74], [1.99, 1.91, 29.73], [1.99, 0.15, 28.07], [0.0, 10.58, 27.39], [0.0, 3.1, 50.35], [1.99, 7.46, 51.04], [1.99, 6.45, 48.8], [0.01, 5.06, 48.7], [0.01, 3.53, 46.58], [1.99, 7.68, 46.63], [1.99, 6.45, 44.5], [0.01, 5.07, 44.5], [0.0, 3.55, 42.39], [1.99, 7.71, 42.39], [1.99, 6.45, 40.28], [0.01, 5.07, 40.28], [0.0, 3.55, 38.17], [1.99, 7.71, 38.17], [1.99, 6.45, 36.06], [0.01, 5.07, 36.06], [0.0, 3.55, 33.95], [1.99, 7.71, 33.95], [1.99, 6.41, 31.84], [0.01, 5.01, 31.79], [0.0, 3.58, 29.59], [1.99, 7.73, 29.77], [1.98, 6.52, 27.65], [0.0, 5.05, 27.47]], "largest_force_eV_per_A": 0.045}, "run_times": ["structure search with the learned potential PET-MAD and D3 (104 atoms): 186 s on 16 vCPUs (AMD EPYC).", "r²SCAN+rVV10 potentials and edges of a bulk crystal in our DFT code, 2 runs (4 to 8 atoms): 4 s each on 16 vCPUs (AMD EPYC).", "HSE06 band edges of a bulk crystal in our DFT code, 2 runs (4 to 8 atoms): 7 to 9 s each on 16 vCPUs (AMD EPYC).", "r²SCAN+rVV10 relaxation of a slab in our DFT code, 5 runs (48 to 104 atoms): 56 to 521 s each on 16 vCPUs (Intel Xeon).", "r²SCAN+rVV10 single point of a slab in our DFT code, 5 runs (48 to 104 atoms): 57 to 166 s each on 16 vCPUs (Intel Xeon)."]}